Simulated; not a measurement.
{"formula": "Ba2Ti3Ta4O18", "space_group": "P2_1/c", "property": "Bader charges", "method": {"name": "r²SCAN, with Bader's analysis of the density", "program": "our DFT code", "known_error": "In our tests on over 100 crystals, our DFT code's and VASP's mean charges of an element differed by 0.01 e in the median, and by about 0.3 e at most, in perchlorates, where our DFT code's match a calculation with all the electrons."}, "notes": ["Sites are numbered by element in the order of the structure's list, and are given only where an element's atoms differ by 0.05 e or more.", "A Bader charge is not an oxidation state: in a salt it's usually smaller, and in an alloy it also counts how the atoms share the space.", "Our own script averages the atoms' charges, and gives any maximum of the density on a bond between two like atoms of a non-metal or metalloid to those atoms.", "The values leave out spin–orbit coupling.", "The remaining notes are on the crystal's structure and ground state.", "In a wide-gap oxide of Ti, V, Nb, Ta, Mo or W, the gap in r²SCAN is typically 0 to 15% below the measured edge of absorption, by our tests."], "values": {"mean_charges_e": {"Ba": 1.69, "Ti": 2.35, "Ta": 3.01, "O": -1.25}, "charges_of_unlike_sites_e": {"O1": -1.24, "O2": -1.23, "O3": -1.28, "O4": -1.26, "O5": -1.24, "O6": -1.21, "O7": -1.21, "O8": -1.27, "O9": -1.31}, "mean_basin_volumes_Å3": {"Ba": 23.4, "Ti": 7.0, "Ta": 9.0, "O": 13.3}}, "structure": {"cell": {"a": 10.053, "b": 9.989, "c": 7.333, "beta": 111.37}, "sites": [["Ba", "4e", 0.2008, 0.0865, 0.6406], ["Ti", "2a", 0, 0, 0], ["Ti", "4e", 0.376, 0.0142, 0.2842], ["Ta", "4e", 0.1044, 0.7474, 0.7479], ["Ta", "4e", 0.4868, 0.7303, 0.4909], ["O", "4e", 0.0171, 0.5892, 0.2715], ["O", "4e", 0.0696, 0.1605, 0.9225], ["O", "4e", 0.0996, 0.6692, 0.9782], ["O", "4e", 0.1924, 0.5701, 0.6728], ["O", "4e", 0.2985, 0.675, 0.3432], ["O", "4e", 0.3231, 0.1709, 0.3652], ["O", "4e", 0.4052, 0.0896, 0.0635], ["O", "4e", 0.4191, 0.5847, 0.034], ["O", "4e", 0.4913, 0.6633, 0.7421]], "relaxed_in": "r²SCAN", "starting_structure": "a guess, made by putting other elements into another crystal's structure, and relaxing or resizing it with learned potentials"}, "ground_state": {"method": "r²SCAN", "program": "our DFT code", "energy_above_hull_meV_per_atom": 1, "magnetic_order": "none"}, "run_times": {"this_property": ["Our DFT code, r²SCAN single point with Bader charges (54 atoms, 60 k-points): 54 s on 16 vCPUs (AMD EPYC)."]}}